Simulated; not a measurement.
{"formula": "SrVOF5", "space_group": "Pbcm", "property": "infrared spectrum", "method": {"name": "r²SCAN, from the harmonic vibrations at Γ and the Born charges", "program": "dft", "known_error": "In our tests of r²SCAN on 200 measured infrared and Raman lines of 41 crystals, half of the frequencies were within 1.6% and nine in ten within 7%, soft ones worst, but no intensity was compared with a measurement."}, "notes": ["By symmetry, the optical modes are 13Ag + 14B1g + 11B2g + 10B3g, seen in Raman spectra alone; 10B1u + 13B2u + 12B3u, seen in infrared spectra alone; and 10Au, seen in neither.", "Only a few kinds of bond are examined in naming a mode's motion, so it may also stretch others.", "The lines are at their harmonic, transverse frequencies. Stability away from Γ wasn't calculated. Intensities are areas, averaged over directions and for a mole of the formula as it's written. A relative one has the largest as 100, and is null where symmetry forbids the line. Brackets give the direction of the field that is absorbed. Only the main shares of the kinetic energy are given.", "The remaining notes are on the crystal's structure and ground state.", "In our tests on thirteen oxides of pentavalent V, the gap in r²SCAN was from 13% narrower than the measured one to 30% wider, and more often wider."], "caution": "Some of these results are doubtful; see the notes after them.", "structure": {"cell": {"a": 4.754, "b": 9.703, "c": 9.34}, "sites": [["Sr", "4c", 0.0039, 0.25, 0], ["V", "4d", 0.3953, 0.5487, 0.25], ["O", "4d", 0.3532, 0.9441, 0.25], ["F", "4d", 0.0515, 0.6883, 0.25], ["F", "8e", 0.1778, 0.0315, 0.6105], ["F", "8e", 0.5132, 0.6694, 0.1108]], "relaxed_in": "r²SCAN", "starting_structure": "a guess, made by putting other elements into another crystal's structure, and relaxing or resizing it with learned potentials"}, "values": {"infrared_active_lines": 35, "strongest_line_cm-1": 556, "its_intensity_km_per_mol": 734, "total_intensity_km_per_mol": 2825, "highest_polar_longitudinal_frequency_cm-1": 1101, "lines": [{"frequency_cm-1": 22, "symmetry": "B1u (∥ c)", "relative_intensity": 4, "raman_active": false, "kinetic_energy": "F 57%, Sr 22%, O 19%"}, {"frequency_cm-1": 27, "symmetry": "B2g", "relative_intensity": null, "raman_active": true, "kinetic_energy": "Sr 60%, F 35%"}, {"frequency_cm-1": 43, "symmetry": "Au", "relative_intensity": null, "raman_active": false, "kinetic_energy": "F 65%, O 24%"}, {"frequency_cm-1": 48, "symmetry": "B2u (∥ b)", "relative_intensity": 0, "raman_active": false, "kinetic_energy": "F 52%, V 27%, O 16%"}, {"frequency_cm-1": 63, "symmetry": "Ag", "relative_intensity": null, "raman_active": true, "kinetic_energy": "Sr 62%, F 22%"}, {"frequency_cm-1": 66, "symmetry": "B1g", "relative_intensity": null, "raman_active": true, "kinetic_energy": "F 63%, V 18%, Sr 17%"}, {"frequency_cm-1": 67, "symmetry": "B2g", "relative_intensity": null, "raman_active": true, "kinetic_energy": "F 44%, O 28%, V 18%"}, {"frequency_cm-1": 72, "symmetry": "Au", "relative_intensity": null, "raman_active": false, "kinetic_energy": "Sr 84%"}, {"frequency_cm-1": 72, "symmetry": "B3g", "relative_intensity": null, "raman_active": true, "kinetic_energy": "F 79%"}, {"frequency_cm-1": 81, "symmetry": "Ag", "relative_intensity": null, "raman_active": true, "kinetic_energy": "F 52%, O 24%, V 23%"}, {"frequency_cm-1": 83, "symmetry": "B3g", "relative_intensity": null, "raman_active": true, "kinetic_energy": "Sr 90%"}, {"frequency_cm-1": 84, "symmetry": "B1g", "relative_intensity": null, "raman_active": true, "kinetic_energy": "F 60%, O 28%"}, {"frequency_cm-1": 87, "symmetry": "B3u (∥ a)", "relative_intensity": 6, "raman_active": false, "kinetic_energy": "F 40%, Sr 36%"}, {"frequency_cm-1": 93, "symmetry": "B1g", "relative_intensity": null, "raman_active": true, "kinetic_energy": "F 38%, V 30%, Sr 23%"}, {"frequency_cm-1": 94, "symmetry": "B1u (∥ c)", "relative_intensity": 2, "raman_active": false, "kinetic_energy": "Sr 74%, F 22%"}, {"frequency_cm-1": 99, "symmetry": "B2u (∥ b)", "relative_intensity": 1, "raman_active": false, "kinetic_energy": "F 67%, O 22%"}, {"frequency_cm-1": 101, "symmetry": "Ag", "relative_intensity": null, "raman_active": true, "kinetic_energy": "F 88%"}, {"frequency_cm-1": 102, "symmetry": "B2g", "relative_intensity": null, "raman_active": true, "kinetic_energy": "F 74%, Sr 16%"}, {"frequency_cm-1": 106, "symmetry": "B2g", "relative_intensity": null, "raman_active": true, "kinetic_energy": "Sr 82%, F 16%"}, {"frequency_cm-1": 111, "symmetry": "B3u (∥ a)", "relative_intensity": 5, "raman_active": false, "kinetic_energy": "F 59%, O 20%"}, {"frequency_cm-1": 115, "symmetry": "Ag", "relative_intensity": null, "raman_active": true, "kinetic_energy": "F 41%, Sr 34%, V 16%"}, {"frequency_cm-1": 120, "symmetry": "B3g", "relative_intensity": null, "raman_active": true, "kinetic_energy": "F 48%, O 34%, V 17%"}, {"frequency_cm-1": 121, "symmetry": "B1u (∥ c)", "relative_intensity": 1, "raman_active": false, "kinetic_energy": "F 65%, Sr 30%"}, {"frequency_cm-1": 131, "symmetry": "Au", "relative_intensity": null, "raman_active": false, "kinetic_energy": "F 75%"}, {"frequency_cm-1": 131, "symmetry": "B2u (∥ b)", "relative_intensity": 16, "raman_active": false, "kinetic_energy": "Sr 53%, F 40%"}, {"frequency_cm-1": 137, "symmetry": "B3u (∥ a)", "relative_intensity": 8, "raman_active": false, "kinetic_energy": "F 57%, V 22%, Sr 18%"}, {"frequency_cm-1": 145, "symmetry": "Au", "relative_intensity": null, "raman_active": false, "kinetic_energy": "F 80%, O 16%"}, {"frequency_cm-1": 148, "symmetry": "B1g", "relative_intensity": null, "raman_active": true, "kinetic_energy": "Sr 69%, F 27%"}, {"frequency_cm-1": 166, "symmetry": "B1g", "relative_intensity": null, "raman_active": true, "kinetic_energy": "Sr 57%, F 39%"}, {"frequency_cm-1": 167, "symmetry": "B1u (∥ c)", "relative_intensity": 13, "raman_active": false, "kinetic_energy": "F 64%, Sr 24%"}, {"frequency_cm-1": 174, "symmetry": "B3g", "relative_intensity": null, "raman_active": true, "kinetic_energy": "F 79%"}, {"frequency_cm-1": 177, "symmetry": "B2g", "relative_intensity": null, "raman_active": true, "kinetic_energy": "F 71%"}, {"frequency_cm-1": 178, "symmetry": "B2u (∥ b)", "relative_intensity": 3, "raman_active": false, "kinetic_energy": "Sr 63%, F 34%"}, {"frequency_cm-1": 198, "symmetry": "Ag", "relative_intensity": null, "raman_active": true, "kinetic_energy": "F 76%, O 23%"}, {"frequency_cm-1": 199, "symmetry": "B3u (∥ a)", "relative_intensity": 1, "raman_active": false, "kinetic_energy": "F 83%"}, {"frequency_cm-1": 206, "symmetry": "B2u (∥ b)", "relative_intensity": 1, "raman_active": false, "kinetic_energy": "F 70%, Sr 22%"}, {"frequency_cm-1": 206, "symmetry": "B1g", "relative_intensity": null, "raman_active": true, "kinetic_energy": "F 54%, Sr 24%, O 19%"}, {"frequency_cm-1": 218, "symmetry": "B3g", "relative_intensity": null, "raman_active": true, "kinetic_energy": "F 99%"}, {"frequency_cm-1": 218, "symmetry": "B2g", "relative_intensity": null, "raman_active": true, "kinetic_energy": "F 97%"}, {"frequency_cm-1": 230, "symmetry": "Au", "relative_intensity": null, "raman_active": false, "kinetic_energy": "F 92%"}, {"frequency_cm-1": 233, "symmetry": "B1u (∥ c)", "relative_intensity": 0, "raman_active": false, "kinetic_energy": "F 98%"}, {"frequency_cm-1": 257, "symmetry": "Au", "relative_intensity": null, "raman_active": false, "kinetic_energy": "F 85%"}, {"frequency_cm-1": 259, "symmetry": "B2g", "relative_intensity": null, "raman_active": true, "kinetic_energy": "F 69%"}, {"frequency_cm-1": 260, "symmetry": "B1u (∥ c)", "relative_intensity": 2, "raman_active": false, "kinetic_energy": "F 67%, O 17%"}, {"frequency_cm-1": 260, "symmetry": "B3g", "relative_intensity": null, "raman_active": true, "kinetic_energy": "F 81%"}, {"frequency_cm-1": 275, "symmetry": "B2u (∥ b)", "relative_intensity": 11, "raman_active": false, "kinetic_energy": "F 63%, V 24%", "motion": "stretches V–F"}, {"frequency_cm-1": 276, "symmetry": "B3u (∥ a)", "relative_intensity": 12, "raman_active": false, "kinetic_energy": "F 56%, V 26%, O 18%"}, {"frequency_cm-1": 277, "symmetry": "Ag", "relative_intensity": null, "raman_active": true, "kinetic_energy": "F 64%, V 29%", "motion": "stretches V–F"}, {"frequency_cm-1": 278, "symmetry": "B1g", "relative_intensity": null, "raman_active": true, "kinetic_energy": "F 56%, V 30%", "motion": "stretches V–F"}, {"frequency_cm-1": 284, "symmetry": "Ag", "relative_intensity": null, "raman_active": true, "kinetic_energy": "F 69%, V 28%"}, {"frequency_cm-1": 285, "symmetry": "B2u (∥ b)", "relative_intensity": 2, "raman_active": false, "kinetic_energy": "F 58%, V 31%"}, {"frequency_cm-1": 297, "symmetry": "B3u (∥ a)", "relative_intensity": 5, "raman_active": false, "kinetic_energy": "F 87%"}, {"frequency_cm-1": 303, "symmetry": "B1g", "relative_intensity": null, "raman_active": true, "kinetic_energy": "F 84%"}, {"frequency_cm-1": 308, "symmetry": "B2u (∥ b)", "relative_intensity": 0, "raman_active": false, "kinetic_energy": "F 92%"}, {"frequency_cm-1": 311, "symmetry": "B1g", "relative_intensity": null, "raman_active": true, "kinetic_energy": "F 96%"}, {"frequency_cm-1": 313, "symmetry": "B3u (∥ a)", "relative_intensity": 1, "raman_active": false, "kinetic_energy": "F 87%"}, {"frequency_cm-1": 313, "symmetry": "Ag", "relative_intensity": null, "raman_active": true, "kinetic_energy": "F 93%"}, {"frequency_cm-1": 319, "symmetry": "B1u (∥ c)", "relative_intensity": 2, "raman_active": false, "kinetic_energy": "F 38%, O 37%, V 24%", "motion": "turns VO groups"}, {"frequency_cm-1": 323, "symmetry": "Au", "relative_intensity": null, "raman_active": false, "kinetic_energy": "O 38%, F 36%, V 26%", "motion": "turns VO groups"}, {"frequency_cm-1": 335, "symmetry": "B3g", "relative_intensity": null, "raman_active": true, "kinetic_energy": "F 48%, O 34%, V 18%"}, {"frequency_cm-1": 340, "symmetry": "B2g", "relative_intensity": null, "raman_active": true, "kinetic_energy": "F 50%, O 33%, V 15%"}, {"frequency_cm-1": 341, "symmetry": "B1g", "relative_intensity": null, "raman_active": true, "kinetic_energy": "F 57%, O 37%"}, {"frequency_cm-1": 342, "symmetry": "B2u (∥ b)", "relative_intensity": 0, "raman_active": false, "kinetic_energy": "F 52%, O 45%"}, {"frequency_cm-1": 344, "symmetry": "Ag", "relative_intensity": null, "raman_active": true, "kinetic_energy": "F 48%, O 44%"}, {"frequency_cm-1": 344, "symmetry": "B3u (∥ a)", "relative_intensity": 0, "raman_active": false, "kinetic_energy": "F 47%, O 44%"}, {"frequency_cm-1": 353, "symmetry": "B3u (∥ a)", "relative_intensity": 0, "raman_active": false, "kinetic_energy": "F 90%"}, {"frequency_cm-1": 355, "symmetry": "B2u (∥ b)", "relative_intensity": 0, "raman_active": false, "kinetic_energy": "F 83%"}, {"frequency_cm-1": 357, "symmetry": "B1u (∥ c)", "relative_intensity": 18, "raman_active": false, "kinetic_energy": "F 91%"}, {"frequency_cm-1": 357, "symmetry": "B1g", "relative_intensity": null, "raman_active": true, "kinetic_energy": "F 75%"}, {"frequency_cm-1": 358, "symmetry": "Ag", "relative_intensity": null, "raman_active": true, "kinetic_energy": "F 89%"}, {"frequency_cm-1": 363, "symmetry": "B2g", "relative_intensity": null, "raman_active": true, "kinetic_energy": "F 89%"}, {"frequency_cm-1": 385, "symmetry": "Au", "relative_intensity": null, "raman_active": false, "kinetic_energy": "F 95%"}, {"frequency_cm-1": 386, "symmetry": "B3g", "relative_intensity": null, "raman_active": true, "kinetic_energy": "F 98%"}, {"frequency_cm-1": 459, "symmetry": "B1u (∥ c)", "relative_intensity": 0, "raman_active": false, "kinetic_energy": "F 100%", "motion": "stretches V–F"}, {"frequency_cm-1": 463, "symmetry": "B2g", "relative_intensity": null, "raman_active": true, "kinetic_energy": "F 98%", "motion": "stretches V–F"}, {"frequency_cm-1": 495, "symmetry": "B3g", "relative_intensity": null, "raman_active": true, "kinetic_energy": "F 100%", "motion": "stretches V–F"}, {"frequency_cm-1": 506, "symmetry": "Au", "relative_intensity": null, "raman_active": false, "kinetic_energy": "F 96%", "motion": "stretches V–F"}, {"frequency_cm-1": 551, "symmetry": "B2u (∥ b)", "relative_intensity": 63, "raman_active": false, "kinetic_energy": "F 60%, V 40%", "motion": "stretches V–F"}, {"frequency_cm-1": 556, "symmetry": "B1u (∥ c)", "relative_intensity": 100, "raman_active": false, "kinetic_energy": "F 59%, V 41%", "motion": "stretches V–F"}, {"frequency_cm-1": 574, "symmetry": "B1g", "relative_intensity": null, "raman_active": true, "kinetic_energy": "F 59%, V 40%", "motion": "stretches V–F"}, {"frequency_cm-1": 579, "symmetry": "Ag", "relative_intensity": null, "raman_active": true, "kinetic_energy": "F 65%, V 35%", "motion": "stretches V–F"}, {"frequency_cm-1": 585, "symmetry": "Au", "relative_intensity": null, "raman_active": false, "kinetic_energy": "F 67%, V 33%", "motion": "stretches V–F"}, {"frequency_cm-1": 597, "symmetry": "B3u (∥ a)", "relative_intensity": 33, "raman_active": false, "kinetic_energy": "F 84%, V 15%", "motion": "stretches V–F"}, {"frequency_cm-1": 602, "symmetry": "B2u (∥ b)", "relative_intensity": 0, "raman_active": false, "kinetic_energy": "F 92%", "motion": "stretches V–F"}, {"frequency_cm-1": 605, "symmetry": "B2g", "relative_intensity": null, "raman_active": true, "kinetic_energy": "F 58%, V 41%", "motion": "stretches V–F"}, {"frequency_cm-1": 607, "symmetry": "B1g", "relative_intensity": null, "raman_active": true, "kinetic_energy": "F 91%", "motion": "stretches V–F"}, {"frequency_cm-1": 615, "symmetry": "Ag", "relative_intensity": null, "raman_active": true, "kinetic_energy": "F 93%", "motion": "stretches V–F"}, {"frequency_cm-1": 645, "symmetry": "B3u (∥ a)", "relative_intensity": 19, "raman_active": false, "kinetic_energy": "F 70%, V 29%", "motion": "stretches V–F"}, {"frequency_cm-1": 687, "symmetry": "B3g", "relative_intensity": null, "raman_active": true, "kinetic_energy": "F 59%, V 41%", "motion": "stretches V–F"}, {"frequency_cm-1": 1062, "symmetry": "Ag", "relative_intensity": null, "raman_active": true, "kinetic_energy": "O 76%, V 24%", "motion": "stretches V–O"}, {"frequency_cm-1": 1062, "symmetry": "B2u (∥ b)", "relative_intensity": 24, "raman_active": false, "kinetic_energy": "O 76%, V 24%", "motion": "stretches V–O"}, {"frequency_cm-1": 1073, "symmetry": "B1g", "relative_intensity": null, "raman_active": true, "kinetic_energy": "O 75%, V 25%", "motion": "stretches V–O"}, {"frequency_cm-1": 1082, "symmetry": "B3u (∥ a)", "relative_intensity": 27, "raman_active": false, "kinetic_energy": "O 74%, V 25%", "motion": "stretches V–O"}]}, "ground_state": {"method": "r²SCAN", "program": "dft", "energy_above_hull_meV_per_atom": 0, "magnetic_order": "none"}, "notes_on_the_results": {"notes": ["The Born charges, as means over directions and each element's atoms, are 2.70 for Sr, 4.08 for V, −0.95 for O and −1.17 for F. A line's dipole needn't follow from the mean Born charges, since their principal values run from −1.89 to −0.48 for O and from −2.21 to −0.58 for F.", "The polar mode at 22 cm⁻¹ is so soft that a small error in the forces would move it far.", "The lowest vibration at Γ, at 22 cm⁻¹, is too near zero to tell whether the crystal would distort."]}, "run_times": {"this_property": ["r²SCAN DFPT Γ-point phonons, permittivity and Born charges with their ground state (32 atoms, 24 k-points, further k-points of its own for the field's response): 98 s on 16 vCPUs (AMD EPYC)."]}}